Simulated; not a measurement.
{"formula": "Lu3BiO3", "space_group": "C2/m", "property": "elastic stiffness", "method": {"name": "r²SCAN, from the stresses under strains of about 1% with the atoms relaxed, at 0 K", "program": "dft", "known_error": "In our tests of r²SCAN on semiconductors and insulators without moments, the bulk modulus was typically 6% from the measured one (167 crystals), and the shear modulus 4%, mostly too high (57)."}, "notes": ["The constants are the independent ones, in Voigt's notation, with x along a and y in the plane of a and b.", "The first three moduli are a polycrystal's, as Hill's means of Reuss's and Voigt's bounds, and they give the sound speeds and the Debye temperature. The hydrostatic bulk modulus is a single crystal's, in the limit of zero pressure. The minimum conductivity is Cahill's estimate of what vibrations alone would carry in the same solid fully disordered, at high temperature, and isn't the crystal's.", "An elastically stable crystal can still have unstable vibrations.", "The values leave out spin–orbit coupling."], "caution": "The crystal's structure or ground state is in some doubt; see the notes after the results.", "structure": {"cell": {"a": 12.823, "b": 3.799, "c": 11.508, "beta": 118.26}, "sites": [["Lu", "4i", 0.1221, 0, 0.4412], ["Lu", "4i", 0.129, 0, 0.9038], ["Lu", "4i", 0.3454, 0, 0.7956], ["Bi", "4i", 0.3824, 0, 0.3198], ["O", "4i", 0.0618, 0, 0.1873], ["O", "4i", 0.3109, 0, 0.5927], ["O", "4i", 0.3372, 0, 0.9855]], "relaxed_in": "r²SCAN", "starting_structure": "a guess, made by putting other elements into another crystal's structure, and relaxing or resizing it with learned potentials"}, "values": {"bulk_modulus_GPa": 112, "shear_modulus_GPa": 49.9, "young_modulus_GPa": 130, "poisson_ratio": 0.31, "elastically_stable": true, "elastic_constants_GPa": {"C11": 176, "C12": 81.8, "C13": 67.4, "C22": 214, "C23": 89.0, "C33": 157, "C44": 43.7, "C55": 52.4, "C66": 56.2, "C15": 10.7, "C25": 6.6, "C35": -14.3, "C46": 0.8}, "density_g_per_cm3": 10.5, "hydrostatic_bulk_modulus_GPa": 111, "bulk_modulus_bounds_GPa": [111, 114], "shear_modulus_bounds_GPa": [48.7, 51.1], "universal_anisotropy_index": 0.28, "bulk_over_shear_modulus": 2.25, "young_moduli_along_x_y_z_GPa": [133, 149, 106], "linear_compressibilities_along_x_y_z_per_TPa": [3.34, 1.74, 3.96], "longitudinal_sound_speed_km_per_s": 4.12, "transverse_sound_speed_km_per_s": 2.18, "mean_sound_speed_km_per_s": 2.43, "debye_temperature_K": 278, "minimum_lattice_thermal_conductivity_W_per_m_K": 0.7}, "ground_state": {"method": "r²SCAN", "program": "dft", "energy_above_hull_meV_per_atom": 45, "magnetic_order": "none"}, "notes_on_the_results": {"notes": ["The remaining notes are on the crystal's structure and ground state.", "In r²SCAN, a gap as narrow as this crystal's is often half the real one, or less."]}, "run_times": {"this_property": ["r²SCAN relaxation in a fixed cell for the elastic constants, 9 runs (14 atoms, 12×12×12 k-mesh): from 5.3 min (3 steps) to 25 min (7 steps) on 16 vCPUs (AMD EPYC), summing to 2.2 h.", "r²SCAN single point for the elastic constants (14 atoms, 12×12×12 k-mesh): 1.7 min on 16 vCPUs (AMD EPYC).", "Together these used 36 vCPU-hours."]}}